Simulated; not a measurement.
{"series": "Selective deposition: Hf(MeCp)₂Me₂ [dimethylbis(methylcyclopentadienyl)hafnium] on a layer of Hacac [acetylacetone (enol)] on each surface", "what_changes": "the surface", "about": "These values are gathered from the members' own records, and the series may have further members that aren't given here. A pair of members is compared in the methods that have both. The methods disagree on it if two put it in opposite orders, each by more than any stated margin, and it's otherwise too close to tell if one is within that margin. Signs are counted likewise. A percentage is null where the mean size is within the margin. Agreement between methods doesn't show that they're right.", "quantities": [{"quantity": "the whole precursor's adsorption energy on the full layer, in eV", "methods_and_checks": ["Plane-wave PAW DFT on slabs in the DFT code. Learned potentials proposed the structures, r²SCAN+rVV10 converged them, and any other method is a single point on those. Energies have no zero-point terms. Each member has the fastest of its searched reactions, by transition-state theory at 250 °C and 10 Pa, so the sort can change along the series. A product can fall back until its by-product leaves, or until a further step uses it up, which is assumed to take a second. An H atom that splits off an arriving molecule on a metal is assumed not to return. The layer is one packing in a small periodic cell, on an ideal slab, and a missing molecule repeats in every cell. A real layer has a range of gaps, and boundaries and dirt, and can spread aside to make room. A co-reactant can also change it, as by hydrolysing a silane's remaining ligands. So these numbers don't say whether a real film grows. No barrier in a layer has been checked against a measurement. Forty cases on layers were searched again, from another seed and with twice the effort. In r²SCAN+rVV10, 76 bound states moved by 0.06 eV on average (5% of the binding), and three were lower by 0.2 to 0.9 eV. 126 reactions' tops moved by 0.15 eV (13% of their mean distance from the gas's level): 12 were lower by 0.2 to 1.3 eV, and 14 higher by 0.2 to 1.0. So the fastest rate at 250 °C moved over a hundredfold on 17 of 75 faces. Both searches share their potentials and their rules for sites, and can miss the same path. These are calculated steps on ideal slabs, and no forecast of whether or where a film grows, even where the methods agree. A rule that we built on such steps called 22 of 50 published cases of selective deposition rightly (44%), where always saying “no selectivity” gets 25."], "members": [{"member": "amorphous Si₃N₄ with 4.3 NH₂ and 4.3 NH per nm²", "r²SCAN+rVV10": -0.77, "rev-vdW-DF2": -0.69, "optB88-vdW": -0.98, "HSE06-D3(BJ)": -0.79, "ωB97M-V": -0.88}, {"member": "bare W(110)", "r²SCAN+rVV10": -0.7, "rev-vdW-DF2": -0.59, "optB88-vdW": -0.85}]}, {"quantity": "the energy of the fastest reaction's top on the full layer, from the reactants, in eV", "methods_and_checks": ["Plane-wave PAW DFT on slabs in the DFT code. Learned potentials proposed the structures, r²SCAN+rVV10 converged them, and any other method is a single point on those. Energies have no zero-point terms. Each member has the fastest of its searched reactions, by transition-state theory at 250 °C and 10 Pa, so the sort can change along the series. A product can fall back until its by-product leaves, or until a further step uses it up, which is assumed to take a second. An H atom that splits off an arriving molecule on a metal is assumed not to return. The layer is one packing in a small periodic cell, on an ideal slab, and a missing molecule repeats in every cell. A real layer has a range of gaps, and boundaries and dirt, and can spread aside to make room. A co-reactant can also change it, as by hydrolysing a silane's remaining ligands. So these numbers don't say whether a real film grows. No barrier in a layer has been checked against a measurement. Forty cases on layers were searched again, from another seed and with twice the effort. In r²SCAN+rVV10, 76 bound states moved by 0.06 eV on average (5% of the binding), and three were lower by 0.2 to 0.9 eV. 126 reactions' tops moved by 0.15 eV (13% of their mean distance from the gas's level): 12 were lower by 0.2 to 1.3 eV, and 14 higher by 0.2 to 1.0. So the fastest rate at 250 °C moved over a hundredfold on 17 of 75 faces. Both searches share their potentials and their rules for sites, and can miss the same path. These are calculated steps on ideal slabs, and no forecast of whether or where a film grows, even where the methods agree. A rule that we built on such steps called 22 of 50 published cases of selective deposition rightly (44%), where always saying “no selectivity” gets 25."], "members": [{"member": "amorphous Si₃N₄ with 4.3 NH₂ and 4.3 NH per nm²", "note": "[C₅H₇O₂]* + Hf(MeCp)₂Me₂ → Me* + [C₅H₇O₂]Hf(MeCp)₂Me, where the inhibitor's group is in square brackets. Its top is a constrained structure, and no saddle.", "r²SCAN+rVV10": 3.52, "rev-vdW-DF2": 3.66, "optB88-vdW": 3.36, "HSE06-D3(BJ)": 3.62, "ωB97M-V": 3.39}, {"member": "bare W(110)", "note": "Hf(MeCp)₂Me₂ → C₁₄H₁₉Hf* + H*, by C–H scission. Its product has a HfC₁₄H₁₉ with no bond to the face or the layer. Whether that would stay wasn't calculated.", "r²SCAN+rVV10": 1.49, "rev-vdW-DF2": 1.6, "optB88-vdW": 1.39}]}, {"quantity": "the whole precursor's adsorption energy on the layer with one molecule missing, in eV", "methods_and_checks": ["Plane-wave PAW DFT on slabs in the DFT code. Learned potentials proposed the structures, r²SCAN+rVV10 converged them, and any other method is a single point on those. Energies have no zero-point terms. Each member has the fastest of its searched reactions, by transition-state theory at 250 °C and 10 Pa, so the sort can change along the series. A product can fall back until its by-product leaves, or until a further step uses it up, which is assumed to take a second. An H atom that splits off an arriving molecule on a metal is assumed not to return. The layer is one packing in a small periodic cell, on an ideal slab, and a missing molecule repeats in every cell. A real layer has a range of gaps, and boundaries and dirt, and can spread aside to make room. A co-reactant can also change it, as by hydrolysing a silane's remaining ligands. So these numbers don't say whether a real film grows. No barrier in a layer has been checked against a measurement. Forty cases on layers were searched again, from another seed and with twice the effort. In r²SCAN+rVV10, 76 bound states moved by 0.06 eV on average (5% of the binding), and three were lower by 0.2 to 0.9 eV. 126 reactions' tops moved by 0.15 eV (13% of their mean distance from the gas's level): 12 were lower by 0.2 to 1.3 eV, and 14 higher by 0.2 to 1.0. So the fastest rate at 250 °C moved over a hundredfold on 17 of 75 faces. Both searches share their potentials and their rules for sites, and can miss the same path. These are calculated steps on ideal slabs, and no forecast of whether or where a film grows, even where the methods agree. A rule that we built on such steps called 22 of 50 published cases of selective deposition rightly (44%), where always saying “no selectivity” gets 25."], "members": [{"member": "amorphous Si₃N₄ with 4.3 NH₂ and 4.3 NH per nm²", "r²SCAN+rVV10": -0.9, "rev-vdW-DF2": -0.81, "optB88-vdW": -1.17, "HSE06-D3(BJ)": -0.93, "ωB97M-V": -1.05}, {"member": "bare W(110)", "r²SCAN+rVV10": -1.54, "rev-vdW-DF2": -1.23, "optB88-vdW": -1.22}]}, {"quantity": "the energy of the fastest reaction's top on the layer with one molecule missing, from the reactants, in eV", "methods_and_checks": ["Plane-wave PAW DFT on slabs in the DFT code. Learned potentials proposed the structures, r²SCAN+rVV10 converged them, and any other method is a single point on those. Energies have no zero-point terms. Each member has the fastest of its searched reactions, by transition-state theory at 250 °C and 10 Pa, so the sort can change along the series. A product can fall back until its by-product leaves, or until a further step uses it up, which is assumed to take a second. An H atom that splits off an arriving molecule on a metal is assumed not to return. The layer is one packing in a small periodic cell, on an ideal slab, and a missing molecule repeats in every cell. A real layer has a range of gaps, and boundaries and dirt, and can spread aside to make room. A co-reactant can also change it, as by hydrolysing a silane's remaining ligands. So these numbers don't say whether a real film grows. No barrier in a layer has been checked against a measurement. Forty cases on layers were searched again, from another seed and with twice the effort. In r²SCAN+rVV10, 76 bound states moved by 0.06 eV on average (5% of the binding), and three were lower by 0.2 to 0.9 eV. 126 reactions' tops moved by 0.15 eV (13% of their mean distance from the gas's level): 12 were lower by 0.2 to 1.3 eV, and 14 higher by 0.2 to 1.0. So the fastest rate at 250 °C moved over a hundredfold on 17 of 75 faces. Both searches share their potentials and their rules for sites, and can miss the same path. These are calculated steps on ideal slabs, and no forecast of whether or where a film grows, even where the methods agree. A rule that we built on such steps called 22 of 50 published cases of selective deposition rightly (44%), where always saying “no selectivity” gets 25."], "members": [{"member": "amorphous Si₃N₄ with 4.3 NH₂ and 4.3 NH per nm²", "note": "N–H* + Hf(MeCp)₂Me₂ → N–Hf(MeCp)₂Me* + CH₄.", "r²SCAN+rVV10": 1.61, "rev-vdW-DF2": 1.71, "optB88-vdW": 1.3, "HSE06-D3(BJ)": 1.77, "ωB97M-V": 1.53}, {"member": "bare W(110)", "note": "Hf(MeCp)₂Me₂ → C₁₄H₁₉Hf* + H*, by C–H scission.", "r²SCAN+rVV10": -0.58, "rev-vdW-DF2": -0.37, "optB88-vdW": -0.41}]}]}